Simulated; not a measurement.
{"formula": "CsCm2Br6", "space_group": "P-31m", "property": "magnetic ground state among collinear orders", "method": {"name": "r²SCAN+rVV10", "program": "dft", "known_error": "On compounds of Ce, Yb and the actinides in our tests, it told rightly whether a magnet has a net moment or is an antiferromagnet in 29 of 41, and gave moments to 30 of 43 that have no magnetic order."}, "notes": ["The moments are spins alone, and a site's is that within a sphere whose radius is about 0.4 of its atom's shortest bond.", "The values with spin–orbit coupling rest on a further run, with no atom moved and the spins started along c. All the others leave it out.", "Nearly all the compounds of Cm from which the hull is built are copies of like elements' compounds, so a missing competing phase is likelier than usual.", "The ground state's two gaps alone don't show whether spin–orbit coupling has inverted the bands.", "With spin–orbit coupling a gap in r²SCAN+rVV10 is usually too narrow, unless the bands are inverted, so it needn't be nearer the real one than the gap without."], "caution": "Some of these results are doubtful; see the notes after them.", "structure": {"cell": {"a": 7.587, "c": 7.427}, "sites": [["Cs", "1a", 0, 0, 0], ["Cm", "2d", "1/3", "2/3", 0.5], ["Br", "6k", 0.3886, 0, 0.2672]], "relaxed_in": "r²SCAN+rVV10", "starting_structure": "a guess, made by putting other elements into a known structure and scaling its cell"}, "values": {"magnetic_order": "antiferromagnetic", "kind_of_order_is_decided_in_this_method": true, "net_moment_μB_per_formula_unit": 0.0, "site_moments_μB": {"Cm": [6.32, -6.32]}, "with_spin_orbit": {"sizes_of_spin_moments_μB": {"Cm": 6.14}}, "without_it_on_the_same_k_points": {"sizes_of_spin_moments_μB": {"Cm": 6.32}}, "list_of_orders_from_another_structure_or_filling": [{"order": "the ground state's order (spins opposed in 2/3 of the Cm–Cm pairs at 4.40 Å and all at 7.37 Å)", "energy_meV_per_magnetic_atom": -57}, {"order": "spins opposed in 2/3 of the Cm–Cm pairs at 4.40 Å and none at 7.37 Å", "energy_meV_per_magnetic_atom": -57}, {"order": "spins opposed in 1/3 of the Cm–Cm pairs at 4.40 Å and none at 7.37 Å", "energy_meV_per_magnetic_atom": -41}, {"order": "spins opposed in 1/3 of the Cm–Cm pairs at 4.40 Å and all at 7.37 Å", "energy_meV_per_magnetic_atom": -41}, {"order": "spins opposed in all of the Cm–Cm pairs at 4.40 Å and all at 7.37 Å", "energy_meV_per_magnetic_atom": -33}, {"order": "parallel spins", "energy_meV_per_magnetic_atom": 0}]}, "ground_state": {"method": "r²SCAN+rVV10", "program": "dft", "energy_above_hull_meV_per_atom": 94}, "notes_on_the_results": {"notes": ["By their coarse meshes of k-points, the list's energies can be several meV off.", "Spins are opposed in 2/3 of the Cm–Cm pairs at 4.38 Å. The spins form (101) layers 1.6 to 3.3 Å apart, two up and two down.", "This is the lowest state found from 12 collinear starts. The list's distances and energies, per Cm, are from rougher runs with fewer k-points, on the structure to which parallel spins first relaxed. With the two compared states relaxed and with the full k-points, this state lies 3.4 meV per Cm below parallel spins. The list leaves out further states, from −33 up.", "Parallel spins gain 62 meV per Cm on leaving the crystal's symmetry, under which the electrons share a degenerate level's orbitals equally. That comes from filling some of those orbitals rather than others, together with the distortion, and mostly from the filling if the atoms hardly move. The comparison of the orders allows for it.", "In its magnetic order, a distortion strains the crystal by up to 1.3% and shifts atoms by up to 0.06 Å, which is averaged out in the structure that is given. Before that averaging, Cm has 6 Br (2 at 2.89, 2 at 2.92 and 2 at 2.94 Å).", "The list is from before parallel spins gained 62 meV per Cm, so its differences hold much of that gain, and aren't couplings of the spins.", "In r²SCAN+rVV10, a gap as narrow as this crystal's is often half the real one, or less."]}}